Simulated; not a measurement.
{"material": "F-43m AlP(110) on Im-3 IrSb₃(110)", "family": "junctions of semiconductors and insulators", "design": {"substrate": "IrSb3", "film": "AlP", "fit": 1}, "method": "One abrupt interface between two stoichiometric slabs in vacuum, at 0 K, with the film strained to the substrate. Indices are on the axes of each space group's standard setting. Each crystal was relaxed beforehand in r²SCAN+rVV10 in VASP. The learned potential PET-MAD ranked its faces and endings, and with D3 chose the arrangement, and but for magnetic metals and some other magnets set the film's thinning and inner displacements and each slab's far face, which DFT holds as they are. r²SCAN+rVV10 in our DFT code (PAW, 480 eV, dipole correction) relaxed up to 6 Å on each side of the interface, and the same atoms of each slab alone, for up to three pairs of endings. The values are those of the pair with the highest work of separation less the cost of its two cuts, which is the potential's less what the bare slabs gain in DFT. A further search with PET-MAD and D3 then tried IrSb₃(110) with further neutral cuts. Its best pair of endings was relaxed in the same way, with its next if that was within 0.5 J/m², unless the potential put them over 1.5 J/m² behind the first search's best. They're ranked against single points of the first search's leading pair on that build, whose relaxed bare film they use where they share it. In that ranking the cuts' costs are from the bare slabs' DFT energies. Any lead of under 0.4 J/m² then counts as a tie, as does one against a further pair that rests on the cost of a slab whose two faces are unlike. Band edges are those of the unstrained bulk crystals in HSE06, plus any spin–orbit shift, lined up by the atoms' potentials in each slab's middle, and followed to the interface along any field there. The spin–orbit shifts of IrSb₃ are from r²SCAN in VASP.", "check_against_measurements": {"summary": "The valence offsets were compared with published measurements on 103 pairs, whatever face was measured, and the conduction offsets on 40, many of them derived from measured gaps. They were 0.91 and 0.93 eV off (root mean square). Half of the valence offsets were within 0.38 eV, but 19 missed by over 1 eV, and the worst by 3.9 eV. Sorted afterwards, those with a face that is said to be made neutral by a partly filled plane, or with a warning of a field, did no better than predicting no change, and those with a gap of over 6 eV were about 1.2 eV off. The work and the dipole are unchecked. About a fifth of the library was added after this comparison: most of its magnets, ordered alloys and semimetals, every crystal of over 24 atoms, and those with Pr, Nd or a noble gas.", "properties": {"valence offset": {"bar": "missed, with a mean error in a change of 0.92 eV, against a bar of 0.35 and 1.76 for predicting no change", "least_change_taken_as_resolved": "0.95 eV"}, "conduction offset": {"bar": "missed, with a mean error in a change of 0.70 eV, against a bar of 0.35 and 1.42 for predicting no change", "least_change_taken_as_resolved": "0.95 eV"}}}, "known_limit": "Our DFT code often warns that a k-mesh, which is shifted off Γ, lacks the crystal's symmetry. For 107 bulk crystals with that warning, the HSE06 gaps were within 0.1 eV of VASP's. Its effect on the slabs is untested.", "warnings": ["Nothing tests how far the two crystals would react in time, or whether this interface could be grown. Other faces, endings or oxygen contents can give very different values."], "caution": "Some of these results are doubtful; see the notes after them.", "substrate": {"formula": "IrSb3", "space_group": "Im-3", "lattice_lengths_A": [9.291, 9.291, 9.291], "face": "(110)", "cells_in_the_ending": 1, "outer_planes_before_relaxing": "Sb₂, Ir₂Sb₂ at 1.1 Å, Sb₂ at 2.1 Å", "on_the_relaxed_bare_face": "each element's outermost atom lies at a depth of 0.0 Å for Sb and 1.2 Å for Ir", "hse06_gap_eV": 0.7, "r2scan_rvv10_gap_without_spin_orbit_coupling_eV": 0.43, "spin_orbit_coupling_included": true, "bare_ionisation_energy_eV": 4.75, "bare_electron_affinity_eV": 4.05}, "film": {"formula": "AlP", "space_group": "F-43m", "lattice_lengths_A": [5.464, 5.464, 5.464], "face": "(110)", "cells_in_the_ending": 1, "outer_planes_before_relaxing": "AlP, AlP at 1.9 Å", "on_the_relaxed_bare_face": "each element's outermost atom lies at a depth of 0.0 Å for P and 0.6 Å for Al", "note": "The lattice lengths are the unstrained crystal's, and the bare levels the strained film's.", "hse06_gap_eV": 2.27, "r2scan_rvv10_gap_without_spin_orbit_coupling_eV": 1.86, "spin_orbit_coupling_included": false, "bare_ionisation_energy_eV": 6.17, "bare_electron_affinity_eV": 3.9}, "fit": "6 cells of AlP(110) on 2 of IrSb₃(110), with [1-1-1] along [001], in 122.1 Å² and 248 atoms; the film is strained by −1.8% and −1.8% in the plane and +1.2% along its normal", "values": {"valence_offset_eV": -1.33, "conduction_offset_eV": 0.24, "work_of_separation_J_per_m2": null, "shortest_distance_across_A": 2.45, "interface_dipole_eV": 0.11, "alignment": "straddling (type I), with the lower conduction edge in IrSb₃ and the higher valence edge in IrSb₃"}, "standard_errors": {"work_of_separation_J_per_m2": null, "valence_offset_eV": 0.05, "conduction_offset_eV": 0.05, "interface_dipole_eV": 0.16, "shortest_distance_across_A": 0.03}, "definitions": {"valence_offset_eV": "The film's valence edge less the substrate's.", "conduction_offset_eV": "The film's conduction edge less the substrate's.", "work_of_separation_J_per_m2": "The energy to part the interface into two relaxed slabs, with the film still strained.", "shortest_distance_across_A": "The shortest distance between an atom of the substrate and one of the film.", "interface_dipole_eV": "How far joining raises the film's levels against the substrate's, from where a common vacuum level puts them.", "standard_errors": "Rough allowances for tied endings, a field in a slab, charge in r²SCAN's bands or a semimetal's gap on the k-mesh. They aren't statistical, and leave out the method's own error."}, "search": ["IrSb₃ ends, before relaxing and in one cell of its face, in Sb₂, Ir₂Sb₂ at 1.1 Å, Sb₂ at 2.1 Å", "AlP ends, before relaxing and in one cell of its face, in AlP, AlP at 1.9 Å"], "other_endings": null, "bonding": "shortest distance across 2.45 Å (P–Sb, the film's atom first); contacts within 1.17 times their covalent radii and 0.7 Å of both atoms' shortest: P–Sb 2.5 per nm² at 2.45–2.58 Å, P–Ir 1.6 per nm² at 2.54–2.62 Å, Al–Ir 1.6 per nm² at 2.55–2.60 Å, Al–Sb 4.9 per nm² at 2.68–2.99 Å", "structure": {"cell_A": [[5.364, 7.586, 0.0], [-10.728, 7.586, 0.0], [0.0, 0.0, 57.6]], "symbols": "Sb Sb Sb Ir Ir Sb Sb Sb Sb Sb Sb Ir Ir Sb Sb Sb Sb Sb Sb Ir Ir Sb Sb Sb Sb Sb Sb Ir Ir Sb Sb Sb Sb Sb Sb Ir Ir Sb Sb Sb Sb Sb Sb Ir Ir Sb Sb Sb Sb Sb Sb Ir Ir Sb Sb Sb Sb Sb Sb Ir Ir Sb Sb Sb Sb Sb Sb Ir Ir Sb Sb Sb Sb Sb Sb Ir Ir Sb Sb Sb Sb Sb Sb Ir Ir Sb Sb Sb Sb Sb Sb Ir Ir Sb Sb Sb Sb Sb Sb Ir Ir Sb Sb Sb Sb Sb Sb Ir Ir Sb Sb Sb Sb Sb Sb Ir Ir Sb Sb Sb Sb Sb Sb Ir Ir Sb Sb Sb Al P Al P Al P Al P Al P Al P Al P Al P Al P Al P Al P Al P Al P Al P Al P Al P Al P Al P Al P Al P Al P Al P Al P Al P Al P Al P Al P Al P Al P Al P Al P Al P Al P Al P Al P Al P Al P Al P Al P Al P Al P Al P Al P Al P Al P Al P Al P Al P Al P Al P Al P Al P Al P Al P Al P Al P Al P Al P Al P Al P", "substrate_atoms": 128, "positions_from_the_learned_potential_A": [[-5.33, 9.46, 6.67], [2.66, 5.6, 6.53], [0.96, 3.2, 6.53], [-6.59, 7.61, 7.78], [-4.01, 11.26, 7.78], [-8.15, 9.62, 8.61], [-6.42, 12.05, 8.61], [0.02, 5.67, 8.78], [-5.32, 7.71, 9.95], [-3.67, 10.03, 9.95], [-1.64, 6.85, 10.87], [-6.69, 13.27, 10.95], [-9.38, 9.47, 10.95], [1.68, 4.5, 10.98], [-5.4, 11.25, 12.0], [-7.05, 8.93, 12.0], [0.04, 5.66, 13.01], [0.04, 1.8, 13.23], [3.68, 6.95, 13.23], [-4.02, 11.38, 14.23], [-6.7, 7.59, 14.23], [-5.4, 13.37, 15.24], [-9.05, 8.22, 15.24], [-5.4, 9.51, 15.46], [0.04, 3.92, 16.46], [1.68, 6.24, 16.46], [-7.05, 10.67, 17.47], [1.34, 1.9, 17.52], [4.02, 5.69, 17.52], [-3.68, 8.29, 17.57], [-0.04, 7.46, 18.57], [-1.68, 5.14, 18.57], [-5.33, 9.45, 19.58], [2.72, 5.59, 19.8], [1.0, 3.16, 19.8], [-6.7, 7.59, 20.8], [-4.02, 11.38, 20.8], [-8.08, 9.58, 21.81], [-6.36, 12.01, 21.81], [-0.04, 5.72, 22.03], [-5.33, 7.71, 23.03], [-3.68, 10.04, 23.03], [-1.68, 6.88, 24.04], [4.02, 5.69, 24.09], [1.34, 1.9, 24.09], [1.68, 4.5, 24.13], [-5.4, 11.25, 25.14], [-7.05, 8.93, 25.14], [0.04, 5.66, 26.15], [0.04, 1.8, 26.37], [3.68, 6.95, 26.37], [-1.31, 3.8, 27.35], [-6.69, 7.61, 27.41], [-5.44, 13.36, 28.41], [-9.08, 8.2, 28.35], [-5.48, 9.57, 28.83], [0.19, 3.8, 29.51], [1.8, 6.19, 29.61], [-7.25, 10.74, 30.94], [1.21, 1.75, 30.65], [-6.58, 13.34, 30.76], [-3.59, 8.27, 30.95], [0.2, 7.53, 31.66], [-1.6, 5.09, 31.37], [2.71, 9.46, 6.67], [-5.39, 5.6, 6.53], [-1.72, 10.79, 6.53], [1.46, 7.61, 7.78], [-1.32, 3.67, 7.78], [-0.1, 9.62, 8.61], [-3.74, 4.47, 8.61], [-2.66, 13.26, 8.78], [2.73, 7.71, 9.95], [-0.99, 2.45, 9.95], [-4.32, 14.43, 10.87], [-4.01, 5.68, 10.95], [-1.33, 9.47, 10.95], [-1.0, 12.08, 10.98], [-2.72, 3.67, 12.0], [1.0, 8.93, 12.0], [-2.64, 13.25, 13.01], [-2.64, 9.38, 13.23], [-4.36, 6.95, 13.23], [-1.34, 3.79, 14.23], [1.34, 7.59, 14.23], [-2.72, 5.79, 15.24], [-1.0, 8.22, 15.24], [2.64, 9.51, 15.46], [-2.64, 11.5, 16.46], [-6.36, 6.24, 16.46], [1.0, 10.67, 17.47], [-1.34, 9.48, 17.52], [-4.02, 5.69, 17.52], [-1.0, 0.71, 17.57], [-8.08, 7.46, 18.57], [-4.36, 12.72, 18.57], [2.72, 9.45, 19.58], [-5.33, 5.59, 19.8], [-1.68, 10.74, 19.8], [1.34, 7.59, 20.8], [-1.34, 3.79, 20.8], [-0.04, 9.58, 21.81], [-3.68, 4.43, 21.81], [-2.72, 13.3, 22.03], [2.72, 7.71, 23.03], [-1.0, 2.45, 23.03], [-4.36, 14.46, 24.04], [-4.02, 5.69, 24.09], [-1.34, 9.48, 24.09], [-6.36, 4.5, 24.13], [-2.72, 3.67, 25.14], [1.0, 8.93, 25.14], [-2.64, 13.25, 26.15], [-2.64, 9.38, 26.37], [-4.36, 6.95, 26.37], [-4.05, 11.34, 27.4], [1.35, 7.56, 27.37], [-2.68, 5.84, 28.32], [-0.98, 8.22, 28.38], [-2.72, 1.93, 28.5], [-2.53, 11.42, 29.51], [-6.24, 6.16, 29.51], [-4.47, 3.22, 30.17], [-1.21, 9.46, 30.71], [-3.98, 5.69, 30.63], [4.11, 8.44, 30.79], [-8.11, 7.27, 31.35], [-4.23, 12.5, 31.52], [1.69, 3.67, 50.45], [0.27, 1.98, 51.07], [-10.08, 8.49, 49.01], [1.11, 5.3, 48.9], [1.55, 4.04, 46.95], [0.22, 2.11, 47.0], [-10.08, 8.48, 45.02], [1.11, 5.3, 45.02], [1.55, 4.06, 43.07], [0.21, 2.14, 43.07], [-10.08, 8.48, 41.11], [1.11, 5.3, 41.11], [1.55, 4.06, 39.16], [0.21, 2.14, 39.16], [-10.07, 8.44, 37.22], [1.1, 5.29, 37.22], [1.61, 3.95, 35.35], [0.24, 2.06, 35.25], [0.61, 1.07, 33.1], [1.26, 4.94, 33.33], [-3.68, 7.46, 50.45], [-5.1, 5.78, 51.07], [-4.71, 4.69, 49.01], [-4.26, 9.09, 48.9], [-3.81, 7.83, 46.95], [-5.14, 5.91, 47.0], [-4.71, 4.69, 45.02], [-4.26, 9.09, 45.02], [-3.82, 7.85, 43.07], [-5.15, 5.93, 43.07], [-4.71, 4.69, 41.11], [-4.26, 9.09, 41.11], [-3.82, 7.85, 39.16], [-5.15, 5.93, 39.16], [-4.7, 4.7, 37.18], [-4.23, 9.04, 37.18], [-3.84, 7.77, 35.21], [-5.11, 5.83, 35.13], [-4.65, 4.84, 32.93], [-4.28, 9.09, 33.3], [-5.47, 12.52, 50.45], [-6.88, 10.83, 51.07], [-6.5, 9.75, 49.01], [-6.04, 14.15, 48.9], [-5.6, 12.89, 46.95], [-6.93, 10.96, 47.0], [-6.5, 9.75, 45.02], [-6.04, 14.15, 45.02], [-5.61, 12.91, 43.07], [-6.94, 10.99, 43.07], [-6.5, 9.75, 41.11], [-6.04, 14.15, 41.11], [-5.61, 12.91, 39.16], [-6.94, 10.99, 39.16], [-6.45, 9.74, 37.24], [4.63, 6.57, 37.19], [-5.67, 12.99, 35.17], [-6.85, 10.99, 35.3], [-6.51, 9.77, 33.33], [4.53, 6.61, 33.11], [-0.1, 8.73, 50.45], [-1.52, 7.04, 51.07], [-1.14, 5.96, 49.01], [-0.68, 10.35, 48.9], [-0.23, 9.1, 46.95], [-1.56, 7.17, 47.0], [-1.14, 5.95, 45.02], [-0.68, 10.36, 45.02], [-0.24, 9.12, 43.07], [-1.57, 7.2, 43.07], [-1.14, 5.95, 41.11], [-0.68, 10.36, 41.11], [-0.24, 9.12, 39.16], [-1.57, 7.2, 39.16], [-1.12, 5.99, 37.23], [-0.69, 10.38, 37.16], [-0.31, 9.3, 35.06], [-1.54, 7.31, 35.3], [-0.82, 5.58, 33.99], [-0.86, 10.53, 32.98], [-7.25, 6.2, 50.45], [-3.31, 12.1, 51.07], [-2.93, 11.01, 49.01], [-7.83, 7.83, 48.9], [-7.38, 6.57, 46.95], [-3.35, 12.23, 47.0], [-2.92, 11.01, 45.02], [-7.83, 7.83, 45.02], [-7.39, 6.59, 43.07], [-3.36, 12.25, 43.07], [-2.92, 11.01, 41.11], [-7.83, 7.83, 41.11], [-7.39, 6.59, 39.16], [-3.36, 12.25, 39.16], [-2.94, 10.98, 37.24], [-7.81, 7.84, 37.25], [-7.31, 6.49, 35.4], [-3.44, 12.31, 35.38], [-3.05, 11.08, 33.47], [-7.89, 7.93, 33.69], [-1.89, 2.41, 50.45], [2.06, 8.31, 51.07], [2.44, 7.22, 49.01], [-2.47, 4.03, 48.9], [-2.02, 2.78, 46.95], [2.01, 8.44, 47.0], [2.44, 7.22, 45.02], [-2.47, 4.04, 45.02], [-2.03, 2.79, 43.07], [2.0, 8.46, 43.07], [2.44, 7.22, 41.11], [-2.47, 4.04, 41.11], [-2.03, 2.79, 39.16], [2.0, 8.46, 39.16], [2.39, 7.23, 37.21], [-2.45, 4.05, 37.21], [-1.96, 2.7, 35.35], [1.9, 8.51, 35.26], [2.26, 7.04, 33.48], [-2.46, 3.98, 33.47]], "relaxed_positions_A": [[-5.33, 9.46, 6.67], [2.66, 5.6, 6.53], [0.96, 3.2, 6.53], [-6.59, 7.61, 7.78], [-4.01, 11.26, 7.78], [-8.15, 9.62, 8.61], [-6.42, 12.05, 8.61], [0.02, 5.67, 8.78], [-5.32, 7.71, 9.95], [-3.67, 10.03, 9.95], [-1.64, 6.85, 10.87], [-6.69, 13.27, 10.95], [-9.38, 9.47, 10.95], [1.68, 4.5, 10.98], [-5.4, 11.25, 12.0], [-7.05, 8.93, 12.0], [0.04, 5.66, 13.01], [0.04, 1.8, 13.23], [3.68, 6.95, 13.23], [-4.02, 11.38, 14.23], [-6.7, 7.59, 14.23], [-5.4, 13.37, 15.24], [-9.05, 8.22, 15.24], [-5.4, 9.51, 15.46], [0.04, 3.92, 16.46], [1.68, 6.24, 16.46], [-7.05, 10.67, 17.47], [1.34, 1.9, 17.52], [4.02, 5.69, 17.52], [-3.68, 8.29, 17.57], [-0.04, 7.46, 18.57], [-1.68, 5.14, 18.57], [-5.33, 9.45, 19.58], [2.72, 5.59, 19.8], [1.0, 3.16, 19.8], [-6.7, 7.59, 20.8], [-4.02, 11.38, 20.8], [-8.08, 9.58, 21.81], [-6.36, 12.01, 21.81], [-0.04, 5.72, 22.03], [-5.33, 7.71, 23.03], [-3.68, 10.04, 23.03], [-1.68, 6.88, 24.04], [4.02, 5.69, 24.09], [1.34, 1.9, 24.09], [1.68, 4.5, 24.13], [-5.4, 11.25, 25.14], [-7.05, 8.93, 25.14], [0.04, 5.66, 26.15], [0.04, 1.8, 26.37], [3.68, 6.95, 26.37], [-1.31, 3.81, 27.35], [-6.69, 7.6, 27.4], [-5.43, 13.35, 28.42], [-9.08, 8.18, 28.37], [-5.53, 9.59, 28.82], [0.19, 3.78, 29.5], [1.8, 6.17, 29.61], [-7.29, 10.74, 30.98], [1.17, 1.74, 30.66], [-6.6, 13.32, 30.73], [-3.6, 8.27, 30.95], [0.2, 7.53, 31.68], [-1.61, 5.05, 31.36], [2.71, 9.46, 6.67], [-5.39, 5.6, 6.53], [-1.72, 10.79, 6.53], [1.46, 7.61, 7.78], [-1.32, 3.67, 7.78], [-0.1, 9.62, 8.61], [-3.74, 4.47, 8.61], [-2.66, 13.26, 8.78], [2.73, 7.71, 9.95], [-0.99, 2.45, 9.95], [-4.32, 14.43, 10.87], [-4.01, 5.68, 10.95], [-1.33, 9.47, 10.95], [-1.0, 12.08, 10.98], [-2.72, 3.67, 12.0], [1.0, 8.93, 12.0], [-2.64, 13.25, 13.01], [-2.64, 9.38, 13.23], [-4.36, 6.95, 13.23], [-1.34, 3.79, 14.23], [1.34, 7.59, 14.23], [-2.72, 5.79, 15.24], [-1.0, 8.22, 15.24], [2.64, 9.51, 15.46], [-2.64, 11.5, 16.46], [-6.36, 6.24, 16.46], [1.0, 10.67, 17.47], [-1.34, 9.48, 17.52], [-4.02, 5.69, 17.52], [-1.0, 0.71, 17.57], [-8.08, 7.46, 18.57], [-4.36, 12.72, 18.57], [2.72, 9.45, 19.58], [-5.33, 5.59, 19.8], [-1.68, 10.74, 19.8], [1.34, 7.59, 20.8], [-1.34, 3.79, 20.8], [-0.04, 9.58, 21.81], [-3.68, 4.43, 21.81], [-2.72, 13.3, 22.03], [2.72, 7.71, 23.03], [-1.0, 2.45, 23.03], [-4.36, 14.46, 24.04], [-4.02, 5.69, 24.09], [-1.34, 9.48, 24.09], [-6.36, 4.5, 24.13], [-2.72, 3.67, 25.14], [1.0, 8.93, 25.14], [-2.64, 13.25, 26.15], [-2.64, 9.38, 26.37], [-4.36, 6.95, 26.37], [-4.04, 11.35, 27.4], [1.34, 7.56, 27.38], [-2.68, 5.83, 28.32], [-0.99, 8.21, 28.39], [-2.7, 1.93, 28.51], [-2.56, 11.43, 29.54], [-6.27, 6.18, 29.52], [-4.5, 3.24, 30.15], [-1.19, 9.45, 30.71], [-4.0, 5.68, 30.62], [4.06, 8.43, 30.87], [-8.13, 7.29, 31.37], [-4.26, 12.52, 31.56], [1.68, 3.67, 50.5], [0.27, 1.98, 51.13], [-10.08, 8.48, 49.07], [1.11, 5.29, 48.96], [1.55, 4.04, 47.0], [0.22, 2.11, 47.05], [-10.08, 8.48, 45.08], [1.11, 5.3, 45.08], [1.54, 4.06, 43.12], [0.21, 2.14, 43.12], [-10.08, 8.48, 41.17], [1.11, 5.3, 41.17], [1.54, 4.06, 39.21], [0.21, 2.14, 39.21], [-10.08, 8.44, 37.26], [1.11, 5.29, 37.27], [1.6, 3.95, 35.39], [0.25, 2.04, 35.29], [0.62, 1.09, 33.12], [1.24, 4.93, 33.37], [-3.68, 7.46, 50.5], [-5.1, 5.77, 51.13], [-4.71, 4.69, 49.07], [-4.26, 9.09, 48.96], [-3.81, 7.83, 47.0], [-5.14, 5.9, 47.05], [-4.71, 4.69, 45.08], [-4.26, 9.09, 45.08], [-3.82, 7.85, 43.12], [-5.15, 5.93, 43.12], [-4.71, 4.69, 41.17], [-4.26, 9.09, 41.17], [-3.82, 7.85, 39.21], [-5.15, 5.93, 39.21], [-4.7, 4.7, 37.21], [-4.23, 9.04, 37.22], [-3.85, 7.77, 35.24], [-5.12, 5.82, 35.16], [-4.66, 4.86, 32.95], [-4.28, 9.08, 33.3], [-5.47, 12.52, 50.5], [-6.89, 10.83, 51.13], [-6.5, 9.75, 49.07], [-6.05, 14.14, 48.96], [-5.6, 12.89, 47.0], [-6.93, 10.96, 47.05], [-6.5, 9.74, 45.08], [-6.05, 14.15, 45.08], [-5.61, 12.91, 43.12], [-6.94, 10.99, 43.12], [-6.5, 9.74, 41.17], [-6.05, 14.15, 41.17], [-5.61, 12.91, 39.21], [-6.94, 10.99, 39.21], [-6.45, 9.74, 37.28], [4.63, 6.56, 37.24], [-5.67, 13.0, 35.22], [-6.86, 11.0, 35.35], [-6.5, 9.79, 33.36], [4.56, 6.59, 33.16], [-0.1, 8.72, 50.5], [-1.52, 7.04, 51.13], [-1.14, 5.95, 49.07], [-0.68, 10.35, 48.96], [-0.23, 9.1, 47.0], [-1.57, 7.17, 47.05], [-1.14, 5.95, 45.08], [-0.68, 10.35, 45.08], [-0.24, 9.11, 43.12], [-1.58, 7.19, 43.12], [-1.14, 5.95, 41.17], [-0.68, 10.35, 41.17], [-0.24, 9.11, 39.21], [-1.58, 7.19, 39.21], [-1.13, 5.98, 37.28], [-0.68, 10.37, 37.2], [-0.3, 9.31, 35.08], [-1.56, 7.34, 35.38], [-0.82, 5.69, 33.98], [-0.85, 10.53, 32.98], [-7.26, 6.2, 50.5], [-3.31, 12.09, 51.13], [-2.93, 11.01, 49.07], [-7.83, 7.82, 48.96], [-7.39, 6.57, 47.0], [-3.35, 12.23, 47.05], [-2.93, 11.01, 45.08], [-7.83, 7.83, 45.08], [-7.4, 6.58, 43.12], [-3.36, 12.25, 43.12], [-2.93, 11.01, 41.17], [-7.83, 7.83, 41.17], [-7.4, 6.58, 39.21], [-3.36, 12.25, 39.21], [-2.93, 10.98, 37.28], [-7.81, 7.83, 37.29], [-7.32, 6.49, 35.42], [-3.44, 12.29, 35.41], [-3.05, 11.06, 33.49], [-7.88, 7.95, 33.71], [-1.89, 2.4, 50.5], [2.05, 8.3, 51.13], [2.44, 7.22, 49.07], [-2.47, 4.03, 48.96], [-2.02, 2.77, 47.0], [2.01, 8.43, 47.05], [2.44, 7.22, 45.08], [-2.47, 4.03, 45.08], [-2.03, 2.79, 43.12], [2.0, 8.46, 43.12], [2.44, 7.22, 41.17], [-2.47, 4.03, 41.17], [-2.03, 2.79, 39.21], [2.0, 8.46, 39.21], [2.39, 7.24, 37.24], [-2.46, 4.04, 37.25], [-1.95, 2.69, 35.37], [1.91, 8.5, 35.27], [2.29, 7.01, 33.48], [-2.45, 4.05, 33.51]], "largest_force_eV_per_A": 0.028}, "notes_on_the_results": {"warnings": ["Another arrangement ties with the reported one, so its values could have come first.", "The comparison with measurements was made on an earlier build than this pair's runs, and wasn't repeated on theirs."], "why_null": "Values of work_of_separation_J_per_m2 and other_endings that aren't known to be sound are left out."}, "run_times": ["structure search with the learned potential PET-MAD and D3 (248 atoms): 616 s on 16 vCPUs (AMD EPYC).", "r²SCAN+rVV10 potentials and edges of a bulk crystal in our DFT code, 2 runs (2 to 16 atoms): 8 to 12 s each on 16 vCPUs (AMD EPYC).", "HSE06 band edges of a bulk crystal in our DFT code, 2 runs (2 to 16 atoms): 4 to 13 s each on 16 vCPUs (AMD EPYC).", "r²SCAN+rVV10 relaxation of a slab in our DFT code, 3 runs (120 to 248 atoms): 78 to 1,960 s each on 16 vCPUs (AMD EPYC).", "r²SCAN+rVV10 single point of a slab in our DFT code, 3 runs (120 to 248 atoms): 37 to 296 s each on 16 vCPUs (AMD EPYC).", "structure search with the learned potential PET-MAD and D3 (248 atoms): 588 s on 16 vCPUs (AMD EPYC).", "r²SCAN+rVV10 single point of a slab in our DFT code, 6 runs (128 to 248 atoms): 138 to 996 s each on 16 vCPUs (Intel Xeon).", "r²SCAN+rVV10 single point of a slab in our DFT code (120 atoms): 44 s on 8 vCPUs (AMD EPYC).", "potentials and band edges of a bulk crystal in our DFT code, in r²SCAN+rVV10, 2 runs (2 to 16 atoms): 4 to 7 s each on 16 vCPUs (AMD EPYC, Intel Xeon).", "r²SCAN+rVV10 relaxation of a slab in our DFT code, 2 runs (248 atoms): 602 to 725 s each on 32 vCPUs (Intel Xeon).", "r²SCAN+rVV10 relaxation of a slab in our DFT code, 2 runs (128 atoms): 252 to 938 s each on 16 vCPUs (Intel Xeon).", "energies of bare slabs, with their faces cut and relaxed, in the learned potential PET-MAD with D3, 2 runs (128 atoms): 24 s each on 4 vCPUs (AMD EPYC).", "HSE06 band edges of IrSb₃, at listed points and over the zone, in our DFT code (16 atoms): 13 s on 16 vCPUs (AMD EPYC).", "HSE06 band edges of AlP, at listed points and over the zone, in our DFT code (2 atoms): 7 s on 16 vCPUs (Intel Xeon)."]}